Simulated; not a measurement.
{"formula": "RaLaCuTe3", "space_group": "Cmcm", "property": "orbital make-up of the electronic states", "method": {"name": "r²SCAN+rVV10, with Löwdin's projections of the states", "program": "our DFT code", "known_error": "In our tests on 61 crystals, our DFT code and VASP agreed within 0.05 eV on a centre and 1 point on a share nine times in ten, but another choice of orbitals often changes a share by 10 to 60% of itself, and typically moves a centre by 0.1 eV, or by 0.3 for an early metal's d and 0.7 for a metal's p."}, "notes": ["Our DFT code projects the states on free atoms' orbitals, made orthogonal by Löwdin's method, and our own script averages over energy, so counts and shares are approximate.", "A shell's centre is the mean energy of the middle 80% of its filled states, over all its element's atoms, and its marks are the means around their 10% and 90% points. Its count includes its share of the bonds, so a formally empty shell has one too.", "Energies are from the valence-band top, and states are counted down to −12 eV, or −17 for La 5d, Te 5s and Te 5p. A shell may have gaps between its marks, so its centre is a mean and needn't be a level. Weight in a distant band can pull a mark far out, and the centre too.", "The shares of the highest filled and the lowest empty state are means over any states that are degenerate with them. Those within 0.3 eV can differ, since a flatter band nearby can outweigh that state.", "The rest of the states lies in shells that aren't named, such as most elements' outer s, or in no orbital, as between the atoms. Most metals' empty p shells aren't projected on, so their neighbours' counts and shares take in part of that weight.", "The empty d shell of Ra is projected on for the shares, and not for the counts.", "The d shells of Ra and La are wide enough to take in part of the neighbours' states, so their weight in the filled states can be too high.", "The f shell of La is empty in the free atom, so its count is mixed in from other states, and its weight in the filled states depends much on the projection.", "These states are calculated without spin–orbit coupling, which would split Te 5p.", "The remaining notes are on the crystal's structure and ground state.", "Nearly all the compounds of Ra from which the hull is built are copies of like elements' compounds, so a missing competing phase is likelier than usual.", "r²SCAN+rVV10 puts Cu's and Ag's filled d levels too high, so such a compound's gap is typically 0.6 to 1.1 eV too narrow, and can close.", "With spin–orbit coupling a gap in r²SCAN+rVV10 is usually too narrow, so it needn't be nearer the real one than the gap without."], "structure": {"cell": {"a": 4.568, "b": 15.076, "c": 11.898}, "sites": [["Ra", "4c", 0, 0.2546, 0.25], ["La", "4a", 0, 0, 0], ["Cu", "4c", 0, 0.5356, 0.25], ["Te", "4c", 0, 0.9351, 0.25], ["Te", "8f", 0, 0.3608, 0.5694]], "relaxed_in": "r²SCAN+rVV10", "starting_structure": "a guess, made by putting other elements into another crystal's structure, with its cell estimated from like compounds, by learned potentials and a fit to DFT's volumes"}, "values": {"filled_shells": {"La 5d": {"electrons_per_atom": 2.0, "centre_eV": null, "lower_mark_eV": null, "upper_mark_eV": -0.9}, "La 4f": {"electrons_per_atom": 0.2, "centre_eV": -1.19, "lower_mark_eV": -3.7, "upper_mark_eV": -0.3}, "Cu 3d": {"electrons_per_atom": 9.8, "centre_eV": -1.79, "lower_mark_eV": -2.7, "upper_mark_eV": -0.7}, "Te 5s": {"electrons_per_atom": 1.8, "centre_eV": -10.45, "lower_mark_eV": -11.6, "upper_mark_eV": -9.4}, "Te 5p": {"electrons_per_atom": 4.9, "centre_eV": -2.12, "lower_mark_eV": -3.6, "upper_mark_eV": -0.6}}, "shares_within_0.3_eV_of_the_valence_band_top_percent": {"Te 5p": 61, "Cu 3d": 27, "La 4f": 5, "La 5d": 3, "Ra 6d": 2, "the rest": 2}, "shares_within_0.3_eV_of_the_conduction_band_bottom_percent": {"La 5d": 54, "Ra 6d": 30, "Te 5p": 6, "Cu 3d": 3, "La 4f": 2, "the rest": 6}, "shares_of_the_highest_filled_state_percent": {"Te 5p": 67, "Cu 3d": 25, "La 4f": 6, "the rest": 2}, "shares_of_the_lowest_empty_state_percent": {"La 5d": 53, "Ra 6d": 33, "Cu 3d": 4, "Te 5p": 4, "the rest": 5}}, "ground_state": {"method": "r²SCAN+rVV10", "program": "our DFT code", "energy_above_hull_meV_per_atom": 0, "magnetic_order": "none"}, "notes_on_the_results": {"notes": ["Part of La 5d lies far down, among the s bands, which pull its lower mark down to −9.3 eV, and can pull its centre too, which comes out at −2.84 eV, so neither is given as a value."]}, "run_times": {"this_property": ["Our DFT code, r²SCAN+rVV10 single point with density of states, 2 runs (12 atoms, 108 k-points, 845-point k-mesh for the density of states): 95 to 96 s each on 16 vCPUs (Intel Xeon).", "Of these, the runs added for the analysis of the shells (methods run: r²SCAN+rVV10) used 25 vCPU-minutes.", "Of these, the runs added for the analysis of the band edges (methods run: r²SCAN+rVV10) used 26 vCPU-minutes.", "A calculation may also rest on runs that weren't added for it."]}}